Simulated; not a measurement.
{"formula": "RuIr3Ga4", "space_group": "I4/mmm", "property": "orbital make-up of the electronic states", "method": {"name": "r²SCAN, with Löwdin's projections of the states", "program": "our DFT code", "known_error": "In our tests on 61 crystals, our DFT code and VASP agreed within 0.05 eV on a centre and 1 point on a share nine times in ten, but another choice of orbitals often changes a share by 10 to 60% of itself, and typically moves a centre by 0.1 eV, or by 0.3 for an early metal's d and 0.7 for a metal's p."}, "notes": ["Our DFT code projects the states on free atoms' orbitals, made orthogonal by Löwdin's method, and our own script averages over energy, so counts and shares are approximate.", "A shell's centre is the mean energy of the middle 80% of its filled states, over all its element's atoms, and its marks are the means around their 10% and 90% points. Its count includes its share of the bonds, so a formally empty shell has one too.", "Energies are from the Fermi level, and states are counted down to −12 eV, or −17 for Ga 4s and Ga 4p. A shell may have gaps between its marks, so its centre is a mean and needn't be a level. Weight in a distant band can pull a mark far out, and the centre too.", "Densities of states are of both spins, and are converged to about 5%, except beside narrow peaks and in dips. Those at the Fermi level are averaged over about 0.1 eV, so beside a steep edge they take in its tail.", "The rest of the states lies in shells that aren't named, such as most elements' outer s, or in no orbital, as between the atoms. Most metals' empty p shells aren't projected on, so their neighbours' counts and shares take in part of that weight.", "These states are calculated without spin–orbit coupling, which would split Ir 5d."], "caution": "The crystal's structure or ground state is in some doubt; see the notes after the results.", "values": {"filled_shells": {"Ru 4d": {"electrons_per_atom": 7.5, "centre_eV": -2.47, "lower_mark_eV": -5.7, "upper_mark_eV": -0.9}, "Ir 5d": {"electrons_per_atom": 8.1, "centre_eV": -3.35, "lower_mark_eV": -6.2, "upper_mark_eV": -1.4}, "Ga 4s": {"electrons_per_atom": 1.0, "centre_eV": -8.35, "lower_mark_eV": -10.9, "upper_mark_eV": -4.9}, "Ga 4p": {"electrons_per_atom": 2.1, "centre_eV": -5.1, "lower_mark_eV": -9.4, "upper_mark_eV": -1.8}}, "states_at_the_fermi_level_per_eV_per_atom": 0.17, "mean_states_per_eV_per_atom_in_ranges_from_the_fermi_level": {"−1.5 to 0 eV": 0.52, "−0.3 to 0 eV": 0.18, "0 to 0.3 eV": 0.16, "0 to 1.5 eV": 0.4}, "shares_at_the_fermi_level_percent": {"Ir 5d": 43, "Ru 4d": 19, "Ga 4p": 18, "Ga 4s": 11, "the rest": 9}, "states_at_the_fermi_level_per_eV_per_atom_of_its_element": {"Ru 4d": 0.26, "Ir 5d": 0.2, "Ga 4s": 0.037, "Ga 4p": 0.064}}, "structure": {"cell": {"a": 4.261, "c": 12.067}, "sites": [["Ru", "2a", 0, 0, 0], ["Ir", "2b", 0, 0, 0.5], ["Ir", "4e", 0, 0, 0.2494], ["Ga", "8g", 0, 0.5, 0.1227]], "relaxed_in": "r²SCAN", "starting_structure": "a guess, made by putting other elements into another crystal's structure, and relaxing or resizing it with learned potentials"}, "ground_state": {"method": "r²SCAN", "program": "our DFT code", "energy_above_hull_meV_per_atom": 0, "magnetic_order": "none"}, "notes_on_the_results": {"notes": ["Within 1.5 eV of the Fermi level the density of states, per eV and atom and averaged over about 0.1 eV, is highest (1.09) at the lower end of that range. Within 1.5 eV of the Fermi level it is lowest (0.15) at +0.40 eV.", "The remaining notes are on the crystal's structure and ground state.", "Learned potentials relaxed some other structures of this formula and put them higher, and DFT didn't calculate them, so one may still be lower."]}, "run_times": {"this_property": ["Our DFT code, r²SCAN single point with density of states (8 atoms, 9×9×9 k-mesh, 16×16×16 k-mesh for the density of states): 16 s on 16 vCPUs (AMD EPYC)."]}}